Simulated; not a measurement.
{"formula": "BaAl2SiS6", "space_group": "P1", "property": "surface energy and band edges", "of": {"face": "(1 1 1)", "terminations": ["S (out of BaS4), with Al2Si at 2.11 Å beneath it as cut", "BaS3 (out of BaS4), with 2 S at 0.17 Å beneath it as cut"]}, "method": {"name": "r²SCAN on a slab", "program": "dft"}, "notes": ["The cut isn't flat, but goes round some atoms.", "The cut breaks 10.0 Ba–S (3.43 to 3.77 Å) and 3.7 Al–S (2.23 to 2.29 Å) bonds per nm², for the two new faces together.", "The slab's two sides differ, so its energy and stress are their means, and any pair of numbers is in the order of the terminations.", "The slab is bare and stoichiometric. A learned potential (PET-OMat) chose its cut.", "The remaining notes are on the crystal's structure and ground state.", "The gap in r²SCAN is typically 20 to 30% too narrow, by our tests."], "caution": "Some of these results are doubtful; see the notes after them.", "values": {"mean_surface_energy_J_per_m2": null, "ionisation_energy_eV": null, "electron_affinity_eV": null}, "structure": {"cell": {"a": 6.157, "b": 6.241, "c": 6.398, "alpha": 99.28, "beta": 103.82, "gamma": 98.17}, "sites": [["Ba", "1a", 0, 0, 0], ["Al", "1a", 0.5247, 0.3865, 0.8238], ["Al", "1a", 0.7869, 0.5255, 0.4163], ["Si", "1a", 0.3699, 0.8133, 0.556], ["S", "1a", 0.1092, 0.5936, 0.2998], ["S", "1a", 0.2458, 0.1172, 0.5817], ["S", "1a", 0.4219, 0.7231, 0.8681], ["S", "1a", 0.5653, 0.2629, 0.1372], ["S", "1a", 0.6788, 0.858, 0.4637], ["S", "1a", 0.8582, 0.4332, 0.7454]], "relaxed_in": "r²SCAN", "starting_structure": "a guess, made by putting other elements into another crystal's structure, and relaxing or resizing it with learned potentials", "slab": {"atoms": 60, "thickness_A": 17.3, "surface_cell": {"a": 9.37, "b": 9.63, "gamma": 117.3}}}, "ground_state": {"method": "r²SCAN", "program": "dft", "energy_above_hull_meV_per_atom": 0, "magnetic_order": "none"}, "notes_on_the_results": {"notes": ["Those differ slightly, which adds to the error of any difference between the runs, and can by itself fail a check.", "As cut, the slab has an electric field inside, from a polar cut or from charge that passes between its sides, and it wasn't relaxed. Another termination of this face needn't have one. Such a field tilts a slab's levels, and makes its energy depend on its thickness. So its figures are unreliable, and none is given as a value."], "on_the_method": {"known_error": "None applies, since it gives no value."}}, "run_times": {"this_property": ["The learned potential PET-OMat, first guess at the structure, which DFT may not use (10 atoms): 10 s on 4 vCPUs (AMD EPYC).", "The learned potential PET-OMat, screening and relaxations of candidate slabs, 6 runs (at most 128 atoms): from 73 s (1 face) to 7.0 min (20 faces) on 16 vCPUs (AMD EPYC), summing to 16 min.", "r²SCAN single point, 14 runs: from 23 s (50 atoms, 12 k-points, cell with vacuum) to 2.2 min (60 atoms, 45 k-points, cell with vacuum) on 16 vCPUs, summing to 12 min.", "r²SCAN single point, 6 runs (10 atoms): from 9 s (4×4×4 k-mesh) to 12 s (84 k-points) on 4 vCPUs (AMD EPYC), summing to 61 s.", "r²SCAN single point, 2 runs (40 atoms, cell with vacuum): 82 s (16 k-points) and 3.6 min (81 k-points) on 16 vCPUs (AMD EPYC).", "r²SCAN single point with band energies, 2 runs (10 atoms, bands at 1 k-point): 6 s (3×3×3 k-mesh) and 7 s (36 k-points) on 4 vCPUs (AMD EPYC).", "HSE06 single point with band energies (10 atoms, 3×3×3 k-mesh, bands at 4 k-points): 13 s on 16 vCPUs (AMD EPYC).", "Together these used 9.0 vCPU-hours.", "These runs were for 6 cuts of its faces together."]}}